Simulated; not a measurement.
{"formula": "RaTi(AsO4)2", "space_group": "C2/m", "property": "Bader charges", "method": {"name": "r²SCAN, with Bader's analysis of the density", "program": "our DFT code", "known_error": "In our tests on over 100 crystals, our DFT code's and VASP's mean charges of an element differed by 0.01 e in the median, and by about 0.3 e at most, in perchlorates, where our DFT code's match a calculation with all the electrons."}, "notes": ["Sites are numbered by element in the order of the structure's list, and are given only where an element's atoms differ by 0.05 e or more.", "A Bader charge is not an oxidation state: in a salt it's usually smaller, and in an alloy it also counts how the atoms share the space.", "Our own script averages the atoms' charges, and gives any maximum of the density on a bond between two like atoms of a non-metal or metalloid to those atoms.", "The values leave out spin–orbit coupling.", "The remaining notes are on the crystal's structure and ground state.", "Nearly all the compounds of Ra from which the hull is built are copies of like elements' compounds, so a missing competing phase is likelier than usual.", "In a wide-gap oxide of Ti, V, Nb, Ta, Mo or W, the gap in r²SCAN is typically 0 to 15% below the measured edge of absorption, by our tests."], "values": {"mean_charges_e": {"Ra": 1.74, "Ti": 2.44, "As": 2.86, "O": -1.24}, "charges_of_unlike_sites_e": {"O1": -1.19, "O2": -1.27, "O3": -1.25}, "mean_basin_volumes_Å3": {"Ra": 29.2, "Ti": 6.8, "As": 7.9, "O": 16.1}}, "structure": {"cell": {"a": 8.46, "b": 5.445, "c": 8.013, "beta": 94.66}, "sites": [["Ra", "2a", 0, 0, 0], ["Ti", "2c", 0, 0, 0.5], ["As", "4i", 0.3699, 0, 0.7], ["O", "4i", 0.2239, 0, 0.5448], ["O", "4i", 0.3151, 0, 0.8946], ["O", "8j", 0.0148, 0.2483, 0.3228]], "relaxed_in": "r²SCAN", "starting_structure": "a guess, made by putting other elements into another crystal's structure, with its cell estimated from like compounds, by learned potentials and a fit to DFT's volumes"}, "ground_state": {"method": "r²SCAN", "program": "our DFT code", "energy_above_hull_meV_per_atom": 0, "magnetic_order": "none"}, "notes_on_the_results": {"notes": ["The basins leave out 2% of the cell, where the density is under 0.001 electrons per bohr³."]}, "run_times": {"this_property": ["Our DFT code, r²SCAN single point with Bader charges (12 atoms, 240 k-points): 52 s on 4 vCPUs (Intel Xeon)."]}}